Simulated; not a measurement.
{"material": "Fm-3m LaH₂(111) on Fm-3m CaF₂(111)", "family": "metals on semiconductors and insulators", "design": {"substrate": "CaF2", "film": "LaH2", "fit": 1}, "method": "One abrupt interface between two stoichiometric slabs in vacuum, at 0 K, with the film strained to the substrate. Indices are on the axes of each space group's standard setting. Each crystal was relaxed beforehand in r²SCAN+rVV10 in VASP. The learned potential PET-MAD ranked its faces and endings, and with D3 chose the arrangement, and but for magnetic metals and some other magnets set the film's thinning and inner displacements and each slab's far face, which DFT holds as they are. r²SCAN+rVV10 in our DFT code (PAW, 480 eV, dipole correction) relaxed up to 6 Å on each side of the interface, and the same atoms of each slab alone, for up to three pairs of endings. The values are those of the pair with the highest work of separation less the cost of its two cuts, which is the potential's less what the bare slabs gain in DFT. Band edges are those of the unstrained bulk crystals in HSE06, plus any spin–orbit shift from r²SCAN in VASP, lined up by the atoms' potentials in each slab's middle, and followed to the interface along any field there.", "check_against_measurements": {"summary": "The barriers were compared with published measurements on 249 pairs, whatever face was measured and with a pair's two barriers related by its measured gap, and were 0.45 eV off for electrons and 0.53 for holes (root mean square), with the largest misses on wide gaps. Their differences between two substrates under one metal beat predicting none, though for electrons only narrowly without the gaps of over 5 eV, but those between two metals on one substrate didn't: they were 0.44 eV off against 0.38, though 70% of those measured at 0.2 eV or more had the right sign. The works were compared with those of 62 pairs, mostly from liquid drops on ceramics or glass and then raised by 28% (the median by which the solid metals' calculated surface energies exceed their liquids' measured surface tensions), and were 0.76 J/m² too high on average, most of all on nitrides, SiC and diamond, and their differences were worse than predicting none (1.04 against 0.54 J/m²). The dipole is unchecked. Where two metals' barriers were calculated to differ by 0.65 eV or more, the measured difference was typically a third of that, so a ranking of metals is the calculation's, and may not hold in real contacts. The 25 electron barriers that were calculated at 0.6 eV or less, with 1.5 eV or more for holes, were 0.5 eV too low on average. About a fifth of the library was added after this comparison: most of its magnets, ordered alloys and semimetals, every crystal of over 24 atoms, and those with Pr, Nd or a noble gas. Eleven electron barriers with those metals, seven of them Cr's, were then 0.77 eV off, or 0.43 without Cr on BN, which was 2.2 eV too low. Three more were stopped unfinished.", "properties": {"electron barrier": {"bar": "missed, with an error in a change of substrate of 0.63 eV, against a bar of 0.40 and 1.31 for predicting no change", "least_change_taken_as_resolved": "0.65 eV"}, "hole barrier": {"bar": "missed, with an error in a change of substrate of 0.80 eV, against a bar of 0.40 and 1.71 for predicting no change", "least_change_taken_as_resolved": "0.8 eV"}}, "failed": {"a barrier's change between two metals on one substrate": "an error of 0.44 eV, against a bar of 0.40 and 0.38 for predicting no change", "work of separation": "an error in a change of 1.04 J/m², against a bar of 0.45 and 0.54 for predicting no change"}}, "known_limit": "Against measurements of liquid metals on crystals with a gap, this method's works of separation did worse than predicting no change. They are those of ideal, clean faces, and can be many times the measured ones, above all on diamond, SiC and nitrides. Our DFT code often warns that a k-mesh, which is shifted off Γ, lacks the crystal's symmetry. For 107 bulk crystals with that warning, the HSE06 gaps were within 0.1 eV of VASP's. Its effect on the slabs is untested.", "warnings": ["Nothing tests how far the two crystals would react in time, or whether this interface could be grown. Other faces, endings or oxygen contents can give very different values."], "substrate": {"formula": "CaF2", "space_group": "Fm-3m", "lattice_lengths_A": [5.427, 5.427, 5.427], "face": "(111)", "cells_in_the_ending": 1, "outer_planes_before_relaxing": "F, Ca at 0.8 Å, F at 1.6 Å", "on_the_relaxed_bare_face": "each element's outermost atom lies at a depth of 0.0 Å for F and 0.8 Å for Ca", "hse06_gap_eV": 9.49, "r2scan_rvv10_gap_without_spin_orbit_coupling_eV": 7.94, "spin_orbit_coupling_included": false, "bare_ionisation_energy_eV": 9.65, "bare_electron_affinity_eV": 0.16}, "film": {"formula": "LaH2", "space_group": "Fm-3m", "lattice_lengths_A": [5.651, 5.651, 5.651], "face": "(111)", "cells_in_the_ending": 1, "outer_planes_before_relaxing": "H, La at 0.8 Å, H at 1.6 Å", "on_the_relaxed_bare_face": "each element's outermost atom lies at a depth of 0.0 Å for H and 1.0 Å for La", "note": "The lattice lengths are the unstrained crystal's, and the bare levels the strained film's.", "bare_work_function_eV": 2.82}, "fit": "1 cell of LaH₂(111) on 1 of CaF₂(111), with [01-1] along [10-1], in 12.8 Å² and 30 atoms; the film is strained by −4.0% and −4.0% in the plane and +1.9% along its normal", "values": {"electron_barrier_eV": 2.26, "hole_barrier_eV": 7.23, "work_of_separation_J_per_m2": 1.11, "shortest_distance_across_A": 2.37, "interface_dipole_eV": 0.4}, "standard_errors": {}, "definitions": {"electron_barrier_eV": "The substrate's conduction edge less the Fermi level.", "hole_barrier_eV": "The Fermi level less the substrate's valence edge.", "work_of_separation_J_per_m2": "The energy to part the interface into two relaxed slabs, with the film still strained.", "shortest_distance_across_A": "The shortest distance between an atom of the substrate and one of the film.", "interface_dipole_eV": "How far joining raises the film's levels against the substrate's, from where a common vacuum level puts them."}, "search": ["the learned potential PET-MAD, with D3's dispersion, relaxed 32 placings, and has a work of separation of 1.50 J/m² for this one", "CaF₂ ends, before relaxing and in one cell of its face, in F, Ca at 0.8 Å, F at 1.6 Å", "LaH₂ ends, before relaxing and in one cell of its face, in H, La at 0.8 Å, H at 1.6 Å"], "other_endings": [], "bonding": "shortest distance across 2.37 Å (H–Ca, the film's atom first); contacts within 1.17 times their covalent radii and 0.7 Å of both atoms' shortest: H–Ca 7.8 per nm² at 2.37 Å, La–F 7.8 per nm² at 2.57 Å", "structure": {"cell_A": [[3.837, 0.0, 0.0], [-1.919, 3.323, 0.0], [0.0, 0.0, 44.8]], "symbols": "F Ca F F Ca F F Ca F F Ca F F Ca F F Ca F H La H H La H H La H H La H", "substrate_atoms": 18, "positions_from_the_learned_potential_A": [[0.0, 0.0, 7.03], [1.92, 1.11, 7.84], [0.0, 2.22, 8.63], [1.92, 1.11, 10.17], [-0.0, 2.21, 10.96], [1.92, 3.32, 11.75], [0.0, 2.22, 13.32], [0.0, 0.0, 14.1], [1.92, 1.11, 14.89], [0.0, 0.0, 16.45], [1.92, 1.11, 17.24], [0.0, 2.22, 18.02], [1.92, 1.11, 19.64], [0.0, 2.22, 20.33], [0.0, 0.0, 21.22], [0.0, 2.22, 22.79], [0.0, 0.0, 23.48], [1.92, 1.11, 24.39], [0.01, 2.22, 37.77], [1.93, 1.11, 36.77], [-1.91, 3.32, 35.94], [1.92, 1.11, 34.44], [0.01, 0.0, 33.51], [0.01, 2.22, 32.61], [0.01, 0.0, 31.07], [0.01, 2.22, 30.18], [1.93, 1.11, 29.28], [-0.0, 2.22, 27.74], [1.92, 1.11, 26.87], [0.0, 0.0, 25.98]], "relaxed_positions_A": [[0.0, 0.0, 7.03], [1.92, 1.11, 7.84], [0.0, 2.22, 8.63], [1.92, 1.11, 10.17], [-0.0, 2.21, 10.96], [1.92, 3.32, 11.75], [0.0, 2.22, 13.32], [0.0, 0.0, 14.1], [1.92, 1.11, 14.89], [0.0, 0.0, 16.45], [1.92, 1.11, 17.24], [0.0, 2.22, 18.02], [1.92, 1.11, 19.58], [0.0, 2.22, 20.37], [0.0, -0.0, 21.15], [0.0, 2.21, 22.71], [0.0, -0.0, 23.5], [1.92, 1.11, 24.28], [-0.0, 2.21, 37.71], [1.92, 1.11, 36.72], [-1.92, 3.32, 35.89], [1.92, 1.11, 34.39], [0.0, 0.0, 33.46], [-0.0, 2.22, 32.56], [-0.0, -0.0, 31.02], [0.0, 2.21, 30.12], [1.92, 1.11, 29.24], [0.0, 2.21, 27.68], [1.92, 1.11, 26.85], [0.0, -0.0, 25.87]], "largest_force_eV_per_A": 0.013}, "run_times": ["structure search with the learned potential PET-MAD and D3 (30 atoms): 74 s on 16 vCPUs (AMD EPYC).", "r²SCAN+rVV10 potentials and edges of a bulk crystal in our DFT code (3 atoms): 9 s on 16 vCPUs (Intel Xeon).", "HSE06 band edges of a bulk crystal in our DFT code (3 atoms): 5 s on 16 vCPUs (Intel Xeon).", "r²SCAN+rVV10 relaxation of a slab in our DFT code, 3 runs (12 to 30 atoms): 19 to 168 s each on 16 vCPUs (AMD EPYC, Intel Xeon).", "r²SCAN+rVV10 single point of a slab in our DFT code, 3 runs (12 to 30 atoms): 8 to 69 s each on 16 vCPUs (AMD EPYC, Intel Xeon)."]}